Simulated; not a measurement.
{"title": "Diffusion of Ga through hexagonal NbN, as an interstitial", "series": ["Ga in conducting nitrides, between the sites", "Guests in hexagonal NbN, between the sites"], "method": "Plane-wave PAW DFT in our DFT code, in a neutral periodic cell of the ideal crystal, of fixed size, at 0 K, with no zero-point energy or spin–orbit coupling. The learned potential PET-OMat-S 1.0 proposed starting structures, and gives none of the values. r²SCAN relaxed them with quicker settings: a 2×2×2 k-mesh, a smearing of 0.2 eV, coarser grids, larger cores for a host's late metals, and plane waves that fade out around 390 eV. r²SCAN's energies are single points at those structures, on a 6×6×6 mesh (interpolated from a coarser one) with that cutoff at 510 eV and a search for lower electronic and magnetic states, and are extrapolated from a smearing of 0.1 eV to none. PBEsol, RPBE and optB86b-vdW gave single points on the coarse mesh, with spin only where r²SCAN has moments and with those structures stretched to each one's own lattice, and take r²SCAN's correction for the mesh.", "search": "The potential found 6 forms and tried 62 paths between them. r²SCAN then made 18 relaxations, screened the saddles that could matter by single points, and made 10 climbing-image elastic bands, from bent starts. No saddle's vibrations were calculated. The search lets the guest push out a host atom that stays near, but adds no other defect to the ideal crystal. This is diffusion through the perfect lattice, while in a real film grain boundaries are often much faster.", "definitions": "The migration barrier is the highest saddle of the lowest path found on which the guest can travel without end, over the defect's lowest form. The highest saddle over the guest's own element is the solution energy plus the barrier. The guest comes from orthorhombic (α) Ga. A relaxation volume is by how much the defect would swell the crystal at a fixed shape (which the bulk modulus also assumes), and directions are on the conventional cell's three axes.", "known_errors": "Interstitials' barriers in compounds haven't been checked against measurements. In tests, a final mesh 1.6 times as dense moved 9 barriers by 0.01 eV on average (0.4% of their size, and 0.03 eV at most), and 21 vacancies' formation energies by 0.03 eV on average (1.4% of their size, and 0.13 eV at most). Cells of twice the size moved 14 barriers by 0.09 eV on average (3.0% of their size, and 0.39 eV at most), and 12 vacancies' formation energies by 0.07 eV on average (2.3% of their size, and 0.29 eV at most). VASP in our DFT code's place moved 7 barriers by 0.01 eV on average (0.3% of their size, and 0.02 eV at most), and 4 vacancies' formation energies by 0.01 eV on average (0.3% of their size, and 0.02 eV at most). The search can miss a lower path or form. Of 53 routes that a test searched again, twice as hard and with other potentials, 4 ended with a saddle or a resting form over 0.1 eV lower, and 2 with one that much higher, by up to 23% of the barrier. ", "host": {"name": "hexagonal NbN", "structure": "WC type", "space_group": "P-6m2 (187)", "r²SCAN lattice constants, Å": [2.953, 2.953, 2.876], "r²SCAN bulk modulus, GPa": 332, "supercell": "128 sites, at least 11.5 Å from their images", "formation energy, eV per atom": {"r²SCAN": -1.33, "PBEsol": -1.33, "RPBE": -0.95, "optB86b-vdW": -1.34}, "r²SCAN mean Bader charges, e": {"Nb": 1.59, "N": -1.59}, "r²SCAN chemical potentials, in eV from the pure elements'": {"Nb-rich": {"Nb": 0.0, "N": -2.66}, "N-rich": {"Nb": -2.66, "N": 0.0}}}, "values": {"migration barrier, eV": {"r²SCAN": 2.34, "PBEsol": 2.22, "RPBE": 1.99, "optB86b-vdW": 2.16}, "solution energy, eV": {"r²SCAN": 9.61, "PBEsol": 9.54, "RPBE": 9.44, "optB86b-vdW": 9.54}, "highest saddle over the guest's own element, eV": {"r²SCAN": 11.95, "PBEsol": 11.77, "RPBE": 11.43, "optB86b-vdW": 11.71}, "directions": "That barrier is for travel within the (0 0 1) plane or any equivalent.", "migration barrier in all three dimensions (an upper bound), eV": {"r²SCAN": 3.24, "PBEsol": 3.24, "RPBE": 2.92, "optB86b-vdW": 3.13}, "agreement": "r²SCAN, PBEsol, RPBE and optB86b-vdW put the migration barrier from 1.99 to 2.34 eV, a spread of 15% of r²SCAN's value."}, "rates": {"about": "Each is log₁₀ of a rate in s⁻¹, as ν exp(−E/kT) with that functional's energy. ν is 4.6 THz, the frequency in a sine-shaped well of the limiting hop's r²SCAN height, length and mass. That leaves out the entropy and the number of equivalent hops, which can add two or more decades, and an error of 0.1 eV is 0.75 decades at 400 °C.", "one interstitial's passages over the highest saddle": {"100 °C": {"r²SCAN": -19.0, "PBEsol": -17.4, "RPBE": -14.2, "optB86b-vdW": -16.6}, "400 °C": {"r²SCAN": -4.9, "PBEsol": -4.0, "RPBE": -2.2, "optB86b-vdW": -3.5}, "800 °C": {"r²SCAN": 1.7, "PBEsol": 2.2, "RPBE": 3.3, "optB86b-vdW": 2.5}}}, "the lowest form, in r²SCAN": {"form": "The guest lies off the sites, 1.7 Å from the nearest.", "guest's nearest atoms' distances, Å": {"N": [1.87, 1.87, 1.87], "Nb": [2.39, 2.39, 2.39, 2.39, 2.39, 2.39]}, "guest's Bader charge, e": 0.37, "guest's Bader volume, Å³": 9.1, "guest's moment, μB": 0.0, "relaxation volume, Å³": 17.5, "atoms around the guest (x y z from it, Å)": "N -1.62 0.94 0.00; N 1.62 0.93 0.00; N 0.00 -1.87 0.00; Nb -1.59 -0.92 1.53; Nb 0.00 1.84 1.53; Nb 1.60 -0.92 1.53; Nb 0.00 1.84 -1.53; Nb -1.59 -0.92 -1.53; Nb 1.60 -0.92 -1.53; N -1.49 0.86 2.90; N 0.00 -1.73 2.90; N 1.50 0.86 2.90; N -1.49 0.86 -2.90; N 0.00 -1.73 -2.90; N 1.50 0.86 -2.90; N 0.00 3.43 0.00; N -2.97 -1.72 0.00; N 2.98 -1.72 0.00"}, "the highest saddle, in r²SCAN": {"on a hop in which": "the guest moves 1.88 Å, an atom of Nb moves 1.47 Å and an atom of Nb moves 1.03 Å", "guest's nearest atoms' distances, Å": {"N": [1.85, 1.85], "Nb": [2.23, 2.32]}, "guest's Bader charge, e": 0.7, "guest's Bader volume, Å³": 9.9, "guest's moment, μB": 0.0, "relaxation volume, Å³": 23.9, "atoms around the guest (x y z from it, Å)": "N -1.65 -0.29 0.79; N 1.65 -0.29 0.79; Nb 0.00 0.96 -2.01; Nb 0.00 0.70 2.22; N 0.00 2.42 0.78; Nb -1.51 -1.96 -0.84; Nb 1.52 -1.96 -0.84; N 0.00 -2.78 0.62; N -1.62 -0.33 -2.36; N 1.62 -0.33 -2.36; Nb -2.94 0.64 -0.82; Nb 2.95 0.64 -0.82; Nb -1.50 -1.95 2.09; Nb 1.50 -1.95 2.09"}, "path": {"about": "Energies here are r²SCAN's with the quicker settings, over form A, which is the lowest with the final ones. These hops can be repeated without end, and each round advances the guest by 2.56 Å along [2 1 0] on average.", "forms": {"A": {"energy, eV": 0.0, "form": "The guest lies off the sites, 1.7 Å from the nearest."}, "B": {"energy, eV": 0.92, "form": "The guest is on a site of Nb, 0.68 Å from its centre. Empty or shared site: Nb (3.6 Å from the guest). An atom of Nb (2.2 Å from the guest) lies off the sites, 2.02 Å from an atom of N. An atom of Nb (4.6 Å from the guest) lies off the sites, 1.93 Å from an atom of N."}}, "hops": [{"from": "A", "to": "B", "in which": "the guest moves 1.88 Å, an atom of Nb moves 1.47 Å and an atom of Nb moves 1.03 Å", "top, eV": 2.36}, {"from": "B", "to": "A", "in which": "the guest moves 1.88 Å, an atom of Nb moves 1.47 Å and an atom of Nb moves 1.03 Å", "top, eV": 2.36}]}, "run_times": ["r²SCAN relaxation of the perfect supercell, in our DFT code (128 atoms): 78 s on 16 vCPUs (AMD EPYC).", "r²SCAN single points at the full cutoff, on the fine mesh with a search for lower electronic states, and on the coarse mesh, in our DFT code (128 atoms): 542 s on 16 vCPUs (AMD EPYC).", "single points in PBEsol, RPBE, optB86b-vdW, in our DFT code (128 atoms): 111 s on 8 vCPUs (AMD EPYC).", "relaxations of a reference crystal or molecule in each functional, in our DFT code, 8 runs (1 to 8 atoms): 7 to 79 s each on 8 vCPUs (AMD EPYC).", "a search for forms and paths with the learned potential PET-OMat-S 1.0, which only proposes structures, 2 runs (129 atoms): 1,431 to 1,759 s each on 8 vCPUs (Intel Xeon).", "a stretch of the search for the lowest path, which is many r²SCAN relaxations and elastic bands, in our DFT code (129 atoms): 357 s on one H100.", "r²SCAN single points at the full cutoff, on the fine mesh with a search for lower electronic states, and on the coarse mesh, in our DFT code, 4 runs (129 atoms): 33 to 47 s each on one H100.", "single points in PBEsol, RPBE, optB86b-vdW, in our DFT code (129 atoms): 23 s on one H100."]}